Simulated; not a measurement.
{"formula": "Sr2AlS8O28", "space_group": "P2_1/c", "property": "band gap", "method": {"name": "HSE06, without phonons or spin–orbit coupling", "program": "dft", "known_error": "We have no test on such magnets, and in our tests on 44 magnetic insulators of 3d metals HSE06 missed the measured gap by 0.7 eV on average."}, "notes": ["Coordinates of k are in the reciprocal axes of the conventional cell.", "The remaining notes are on the crystal's structure and ground state.", "Without a U, r²SCAN can turn an insulating oxide or halide with moments into a metal.", "r²SCAN can give a metal moments that are too large, or that the real one lacks, and can choose the wrong order."], "caution": "The crystal's structure or ground state is in some doubt; see the notes after the results.", "structure": {"cell": {"a": 7.003, "b": 13.277, "c": 13.266, "beta": 114.36}, "sites": [["Sr", "4e", 0.3596, 0.1442, 0.6644], ["Al", "2a", 0, 0, 0], ["S", "4e", 0.1168, 0.7186, 0.5862], ["S", "4e", 0.1888, 0.5237, 0.8992], ["S", "4e", 0.2725, 0.08, 0.2325], ["S", "4e", 0.2861, 0.148, 0.9427], ["O", "4e", 0.0299, 0.6982, 0.0124], ["O", "4e", 0.0324, 0.0447, 0.6574], ["O", "4e", 0.0525, 0.1894, 0.8624], ["O", "4e", 0.0944, 0.0213, 0.1531], ["O", "4e", 0.1307, 0.6266, 0.5265], ["O", "4e", 0.2268, 0.0799, 0.3426], ["O", "4e", 0.2444, 0.0589, 0.9977], ["O", "4e", 0.2585, 0.1851, 0.2067], ["O", "4e", 0.2537, 0.0082, 0.5123], ["O", "4e", 0.3201, 0.6001, 0.8828], ["O", "4e", 0.3031, 0.7362, 0.6841], ["O", "4e", 0.3703, 0.1223, 0.8647], ["O", "4e", 0.391, 0.2263, 0.0204], ["O", "4e", 0.4698, 0.0314, 0.2584]], "relaxed_in": "r²SCAN", "starting_structure": "a guess, made by putting other elements into another crystal's structure, and relaxing or resizing it with learned potentials"}, "values": {"band_gap_eV": 0.17, "gap_type": "direct", "valence_top_at": "zone-boundary point k = (0.5, 0, 0)", "conduction_bottom_at": "zone-boundary point k = (0.5, 0, 0)", "least_direct_gap_eV": 0.17, "sizes_of_the_largest_moments_within_atomic_spheres_μB": {"O": 0.13}}, "ground_state": {"method": "r²SCAN", "program": "dft", "energy_above_hull_meV_per_atom": 12, "band_gap_eV": 0.0, "magnetic_order": "ferromagnetic", "kind_of_order_is_decided_in_this_method": false}, "notes_on_the_results": {"notes": ["Both edges belong to the minority spin.", "The remaining notes are on the crystal's structure and ground state.", "The magnetic order is undecided, since a rougher run with opposed spins, which are slight within the atomic spheres, ended near or below parallel spins and wasn't followed up.", "The ground state's Fermi level lies about 0.1 eV below a gap of about 6.4 eV, with 2 holes between them for every 78 atoms. A functional without exact exchange, or a high symmetry, can spread out a carrier that the real crystal traps."]}, "run_times": {"this_property": ["HSE06 single point with band energies, 3 runs (78 atoms, 4 k-points, spin-polarised): from 2.7 min to 4.5 min (both of those: bands at 5 k-points) on 32 vCPUs (Intel Xeon), summing to 10 min."]}}